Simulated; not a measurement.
{"title": "Native point defects in Pt2Si", "crystal": {"formula": "Pt2Si", "structure": "space group I4/mmm", "space group": "I4/mmm (139)", "r²SCAN conventional cell's edges in Å, and its angles": [3.944, 3.944, 5.959, 90.0, 90.0, 90.0]}, "method": "Plane-wave PAW DFT in our DFT code, in a periodic cell of 96 sites, at the perfect crystal's lattice at 0 K, with no spin–orbit coupling or zero-point energy. The learned potential PET-MAD proposed the starting structures, and gives none of the values. Structures and vibrations are r²SCAN's, without spin, with 0.25 eV of Gaussian smearing and k-points about 0.20 Å⁻¹ apart. Energies are single points on an interpolated mesh that is three times as fine, extrapolated from 0.15 eV of smearing to none, each with a search for lower electronic and magnetic states at 0.40 Å⁻¹. PBEsol and RPBE take those structures, scaled to their own volumes of the crystal. The smooth cutoff's middle is 570 eV in r²SCAN and 360 eV in the others. Each energy is corrected to zero pressure, by r²SCAN's stress and bulk modulus.", "lab_check": "This method missed its lab check. The main method differed from the measured values of 12 energies of vacancies' formation and migration by 12% on average; 5 elements' activation energies of self-diffusion by 3% on average; 5 elements' diffusion coefficients at high temperatures by a factor of 6.9 on average (all too low); 7 tracers' activation energies in compounds by 27% on average (5 too high); and 4 tracers' diffusion coefficients in compounds by a factor of 110 on average (all too low). Those are in Al, Co, Cu, Mo, MoSi2, Ni2Si, Ni3Al, NiAl, TiAl and W, and we found no firm value for Ru, Rh or Ir. Only the compounds' tracers were outside our limits. Compounds were taken as exactly stoichiometric, though a slight excess of one element can move their energies by more than these misses.", "our_tests": "In r²SCAN, in five or six crystals of high symmetry, cells of over twice the size moved 24 single defects' formation energies by 2% on average (0.13 eV at most), and 10 vacancies' barriers by 2% (0.08 eV). One of those cells' 9 searches for an interstitial missed its lowest form, by 0.2 eV. Denser k-points moved such energies by under 1% on average, and prefactors by up to threefold. A second search, on another potential, repeated 20 of 20 defects' barriers, and VASP's single points differed on 13 by under 1% on average (0.04 eV at most). A search can still miss a lower form or route. ", "about": "Defects are dilute and in equilibrium, which a real film may be far from at 400 °C or less. All methods take their entropies from r²SCAN's classical harmonic vibrations, with any under 1.0 THz raised to that, and with an even thermal expansion to first order. Electrons' and spins' entropies are left out. A compound's formation energies are effective ones: the slope of the Arrhenius plot of a defect's number at 300 °C, at a fixed composition, which is about zero for the defect that holds an excess. An excess of either element is held in solution, though a real crystal may shed it as another phase. Lengths are in Å, volumes in Å³, charges in e and moments in μB. Bader charges are rough, and are left out where the program found their basins unstable.", "search": "Each unlike site's vacancy or antisite was shaken, and an extra atom was tried in the holes and as dumbbells. DFT relaxed the lowest few of each. A compound's vacancy may fall lower by taking in an atom of the other element, which isn't sought here.", "supercell": [[0.0, 0.0, -11.9184], [-7.8876, 7.8876, 5.9592], [7.8876, 7.8876, -5.9592]], "perfect crystal, in r²SCAN": {"Si": {"mean Bader charge": 1.6, "mean Bader volume": 7.7}, "Pt": {"mean Bader charge": -0.8, "mean Bader volume": 19.3}}, "sets of far-apart defects that keep the composition, eV": {"the vacancies of one formula unit": {"r²SCAN": 3.49, "PBEsol": 3.88, "RPBE": 3.14}, "one antisite of each kind": {"r²SCAN": 5.75, "PBEsol": 5.57, "RPBE": 5.22}, "Pt's vacancy and interstitial": {"r²SCAN": 4.03, "PBEsol": 3.77, "RPBE": 3.61}, "Si's vacancy and interstitial": {"r²SCAN": 4.28, "PBEsol": 4.02, "RPBE": 3.81}}, "defects": [{"defect": "Pt vacancy", "stoichiometric": {"effective formation energy, eV": {"r²SCAN": 1.16, "PBEsol": 1.29, "RPBE": 1.05}, "log10 of its share of the sites at 400 °C": {"r²SCAN": -9.0, "PBEsol": -10.0, "RPBE": -8.1}}, "0.2 at.% more Pt": {"effective formation energy, eV": {"r²SCAN": 1.74, "PBEsol": 1.94, "RPBE": 1.57}, "log10 of its share of the sites at 400 °C": {"r²SCAN": -12.4, "PBEsol": -13.9, "RPBE": -11.1}}, "0.2 at.% more Si": {"effective formation energy, eV": {"r²SCAN": 0.2, "PBEsol": 0.37, "RPBE": 0.16}, "log10 of its share of the sites at 400 °C": {"r²SCAN": -3.0, "PBEsol": -4.3, "RPBE": -2.8}}, "r²SCAN relaxation volume": -5.8, "in r²SCAN": {"parts": [{"part": "Pt vacancy", "neighbours": {"Si": "4 at 2.35", "Pt": "4 at 2.75, 2 at 2.99"}, "neighbours in the perfect cell": {"Si": "4 at 2.47", "Pt": "4 at 2.79, 2 at 2.98"}, "neighbours' mean Bader charges": {"Si": 1.5, "Pt": -0.95}}]}, "structure": {"elements, in order": "Si32Pt63", "positions": [[-1.9719, 2.0752, -8.8795], [0.0055, 0.0086, -5.9723], [1.9636, 1.9664, -8.9255], [3.9417, 3.9439, -11.9179], [5.9157, 5.9226, -14.8973], [-3.8394, 3.9433, -6.0183], [-1.9717, 5.8122, -8.8806], [-1.9717, 1.9629, -2.9833], [-0.1037, 3.9445, -6.0185], [1.9635, 5.9217, -8.9255], [3.9382, 7.8961, -11.9314], [-0.0095, 0.0114, 0.013], [1.9606, 1.9814, -2.9929], [3.9367, 3.9434, -5.9597], [5.9156, 5.9178, -8.9395], [-5.9043, 5.9062, -2.9928], [-3.9493, 7.879, -5.9727], [-1.972, 9.8519, -8.9382], [-3.954, 3.9438, 0.0034], [-1.9718, 5.9258, -2.9829], [0.0056, 7.8799, -5.9727], [1.9835, 9.8693, -8.9521], [0.0099, 3.9436, 0.0034], [1.9606, 5.9062, -2.9927], [3.9537, 7.899, -5.9461], [-5.9071, 5.9215, 2.9935], [-3.9343, 7.8757, 0.0132], [-1.9719, 9.8578, -2.98], [0.0016, 11.8319, -5.9586], [-0.0095, 7.8757, 0.0132], [1.9804, 9.854, -2.966], [0.0073, 11.8311, -0.0005], [-0.0271, 1.9991, -7.449], [-0.007, 1.9736, -4.4829], [-5.9165, 7.8866, 1.4899], [1.9539, 3.9442, -7.4484], [-3.9475, 9.8586, -1.4842], [3.9415, 5.918, -10.4286], [-1.9721, 11.8316, -4.4693], [5.9157, 7.9051, -13.4088], [0.0008, 13.807, -7.4546], [-3.9364, 5.9146, -4.4821], [-1.9713, 3.9447, -4.4609], [-1.972, 7.8696, -7.4495], [-0.0268, 5.8894, -7.4488], [-1.9721, 3.9441, -1.4899], [-0.0101, 1.9821, -1.49], [-0.007, 5.9153, -4.4823], [1.9492, 3.9438, -4.5051], [1.9881, 7.9039, -7.4489], [3.9402, 5.9165, -7.4432], [3.9513, 9.861, -10.4414], [5.9157, 7.8825, -10.4393], [-0.0012, 1.9787, -10.4156], [-5.9147, 7.8885, -4.4694], [1.9733, 3.9438, -1.498], [-3.9447, 9.8558, -7.4544], [3.9427, 5.9164, -4.4695], [-1.9718, 11.8312, 1.49], [5.9159, 7.8862, -7.441], [0.0036, 13.8039, -1.4841], [-5.9001, 7.872, -1.4898], [-3.934, 5.9057, -1.49], [-3.9461, 9.8574, -4.4695], [-1.9718, 7.8938, -4.4804], [-1.9721, 11.8313, -7.4509], [0.0008, 9.8561, -7.4546], [-3.9428, 5.9081, 1.503], [-1.9721, 3.9429, 1.4808], [-1.9719, 7.8892, -1.4816], [-0.0101, 5.9056, -1.4899], [0.0023, 9.8578, -4.4693], [1.9712, 7.8889, -4.4695], [1.9702, 11.8315, -7.4571], [3.954, 9.8697, -7.4489], [-0.001, 5.9081, -10.4155], [1.9774, 3.9438, -10.4175], [1.9562, 7.8717, -1.4897], [3.9429, 5.9192, -13.4137], [3.945, 9.8665, -4.4566], [5.9158, 7.9099, -4.4338], [-5.9316, 7.9036, 4.4696], [-3.9165, 5.8883, -7.4488], [-3.9446, 9.858, 1.4896], [-1.9718, 7.8647, 1.5253], [-1.9718, 11.8314, -1.488], [0.0038, 9.8587, -1.4842], [0.0021, 13.8058, -4.469], [1.9661, 11.8317, -4.4582], [0.001, 9.8582, -10.4287], [1.9728, 7.8868, -10.4283], [1.9899, 11.8314, -1.4889], [3.9707, 9.886, -13.4084], [0.0011, 13.8041, -10.4288], [1.9948, 11.8315, -10.4644]]}}, {"defect": "Si vacancy", "stoichiometric": {"effective formation energy, eV": {"r²SCAN": 1.16, "PBEsol": 1.29, "RPBE": 1.05}, "log10 of its share of the sites at 400 °C": {"r²SCAN": -9.3, "PBEsol": -10.3, "RPBE": -8.4}}, "0.2 at.% more Pt": {"effective formation energy, eV": {"r²SCAN": 0.0, "PBEsol": 0.0, "RPBE": 0.0}, "log10 of its share of the sites at 400 °C": {"r²SCAN": -2.5, "PBEsol": -2.5, "RPBE": -2.5}}, "0.2 at.% more Si": {"effective formation energy, eV": {"r²SCAN": 3.1, "PBEsol": 3.13, "RPBE": 2.82}, "log10 of its share of the sites at 400 °C": {"r²SCAN": -21.3, "PBEsol": -21.7, "RPBE": -19.1}}, "r²SCAN relaxation volume": -9.4, "in r²SCAN": {"parts": [{"part": "Si vacancy", "neighbours": {"Pt": "8 at 2.41"}, "neighbours in the perfect cell": {"Pt": "8 at 2.47"}, "neighbours' mean Bader charges": {"Pt": -0.7}}]}, "structure": {"elements, in order": "Si31Pt64", "positions": [[-0.0255, 0.0255, -6.0174], [1.9312, 1.9719, -8.9389], [3.9427, 3.945, -11.9185], [5.9157, 5.9565, -14.8981], [-3.9184, 3.9184, -6.0173], [-1.9719, 5.8749, -8.9389], [-1.9719, 1.9719, -2.9797], [-0.0254, 3.9184, -6.0174], [1.9951, 5.9388, -8.9389], [3.9693, 7.9131, -11.9766], [-0.0254, 0.0255, 0.058], [1.9556, 1.9719, -2.9797], [3.9427, 3.945, -5.9593], [5.9157, 5.932, -8.9389], [-5.8926, 5.8927, -2.9797], [-3.9449, 7.8865, -5.9593], [-1.9719, 9.8595, -8.9389], [-3.9183, 3.9183, 0.0581], [-1.9719, 5.8994, -2.9797], [0.0012, 7.8864, -5.9593], [1.9882, 9.8595, -8.9389], [-0.0254, 3.9183, 0.058], [1.9488, 5.8927, -2.9797], [3.9693, 7.9131, -5.9012], [-5.9388, 5.9388, 2.9795], [-3.9449, 7.8864, -0.0001], [-1.9719, 9.8595, -2.9797], [0.0012, 11.8326, -5.9593], [0.0012, 7.8865, -0.0001], [2.0126, 9.8596, -2.9797], [0.0012, 11.8326, -0.0001], [-1.9719, 3.9096, -7.4981], [-0.0341, 1.9719, -7.4981], [-0.0094, 1.9719, -4.4892], [-5.9323, 7.8976, 1.4699], [1.979, 3.9535, -7.4626], [-3.9483, 9.8595, -1.4973], [3.9538, 5.9324, -10.4485], [-1.9719, 11.8365, -4.4705], [5.9157, 7.922, -13.4574], [0.0096, 13.7964, -7.4626], [-3.9338, 5.8991, -4.4893], [-1.9719, 3.9344, -4.4892], [-1.9719, 7.8831, -7.4565], [0.0097, 5.9226, -7.4626], [-1.9719, 3.9344, -1.4702], [-0.0093, 1.972, -1.4703], [-0.01, 5.899, -4.4893], [1.9553, 3.9339, -4.4893], [1.9886, 7.8976, -7.4293], [3.9538, 5.9324, -7.4293], [3.9532, 9.8595, -10.4483], [5.9157, 7.897, -10.4484], [-0.0342, 1.9719, -10.3797], [-5.9087, 7.878, -4.456], [1.9553, 3.9339, -1.4701], [-3.9488, 9.8595, -7.4481], [3.9341, 5.9088, -4.456], [-1.9719, 11.836, 1.4972], [5.9157, 7.8971, -7.4295], [-0.01, 13.8201, -1.4701], [-5.9087, 7.878, -1.5033], [-3.9338, 5.899, -1.47], [-3.9483, 9.8595, -4.4621], [-1.9719, 7.8826, -4.4705], [-1.9719, 11.836, -7.4565], [0.005, 9.8595, -7.4481], [-3.9534, 5.9226, 1.5032], [-1.9719, 3.9095, 1.5388], [-1.9719, 7.8826, -1.4889], [-0.0099, 5.899, -1.47], [0.0045, 9.8595, -4.4621], [1.9649, 7.878, -4.456], [1.9886, 11.8215, -7.4293], [3.9532, 9.8596, -7.4295], [0.0097, 5.9226, -10.4152], [1.9789, 3.9535, -10.4152], [1.9649, 7.878, -1.5033], [3.9342, 5.9088, -13.4218], [3.978, 9.8595, -4.4205], [5.9157, 7.9218, -4.4205], [-5.9323, 7.8976, 4.4891], [-3.9535, 5.9227, -7.4626], [-3.9488, 9.8596, 1.4887], [-1.9719, 7.8831, 1.4972], [-1.9719, 11.8365, -1.4888], [0.0045, 9.8595, -1.4973], [-0.0099, 13.82, -4.4893], [1.965, 11.8411, -4.456], [0.005, 9.8595, -10.4297], [1.9886, 7.8976, -10.4485], [1.9649, 11.8411, -1.5033], [3.9779, 9.8596, -13.4572], [0.0097, 13.7964, -10.4152], [1.9886, 11.8215, -10.4485]]}}, {"defect": "Pt on Si's site", "stoichiometric": {"effective formation energy, eV": {"r²SCAN": 2.87, "PBEsol": 2.82, "RPBE": 2.59}, "log10 of its share of the sites at 400 °C": {"r²SCAN": -20.2, "PBEsol": -19.8, "RPBE": -18.2}}, "0.2 at.% more Pt": {"effective formation energy, eV": {"r²SCAN": 1.12, "PBEsol": 0.88, "RPBE": 1.03}, "log10 of its share of the sites at 400 °C": {"r²SCAN": -10.0, "PBEsol": -8.2, "RPBE": -9.3}}, "0.2 at.% more Si": {"effective formation energy, eV": {"r²SCAN": 5.77, "PBEsol": 5.57, "RPBE": 5.25}, "log10 of its share of the sites at 400 °C": {"r²SCAN": -38.2, "PBEsol": -36.9, "RPBE": -34.1}}, "r²SCAN relaxation volume": 7.8, "in r²SCAN": {"parts": [{"part": "Pt on Si's site", "neighbours": {"Pt": "8 at 2.62"}, "Bader charge": -0.13, "Bader volume": 16.6}]}, "structure": {"elements, in order": "Si31Pt65", "positions": [[0.0256, -0.0255, -5.9038], [1.8381, 1.9719, -8.9391], [3.9524, 3.9351, -11.9186], [5.9157, 6.0498, -14.8985], [-3.9693, 3.9694, -5.9033], [-1.9718, 5.7817, -8.9389], [-1.9715, 1.9722, -2.9788], [0.0256, 3.9692, -5.9037], [1.9427, 5.8861, -8.9392], [3.9183, 7.862, -11.863], [0.0253, -0.0251, -0.0552], [2.0171, 1.9717, -2.9797], [3.9525, 3.9352, -5.9595], [5.9156, 5.8709, -8.939], [-5.9449, 5.9453, -2.9801], [-3.9356, 7.8962, -5.9595], [-1.9718, 9.8594, -8.939], [-3.9697, 3.9696, -0.0554], [-1.9719, 5.9607, -2.9799], [-0.0082, 7.8962, -5.9595], [1.9267, 9.8595, -8.939], [0.0257, 3.9697, -0.0553], [2.0012, 5.945, -2.9799], [3.9182, 7.8619, -6.0149], [-5.8864, 5.8864, 2.9795], [-3.9352, 7.8961, -0.0002], [-1.9716, 9.8594, -2.9798], [-0.0085, 11.8228, -5.9593], [-0.0085, 7.8962, -0.0001], [2.1066, 9.8596, -2.9797], [-0.0086, 11.8231, -0.0002], [-1.9718, 3.9707, -7.2513], [0.0266, 1.9719, -7.2526], [0.0168, 1.9719, -4.4044], [-5.8987, 7.8788, 1.5073], [1.9703, 3.9407, -7.4355], [-3.9656, 9.8594, -1.5101], [3.9351, 5.8989, -10.4112], [-1.9718, 11.8151, -4.4743], [5.9158, 7.8608, -13.2117], [-0.0029, 13.8048, -7.4357], [-3.9524, 5.9327, -4.4519], [-1.9717, 3.9601, -4.4039], [-1.9718, 7.8656, -7.4693], [-0.0027, 5.9139, -7.4355], [-1.9718, 3.961, -1.5546], [0.0169, 1.9721, -1.5546], [0.0087, 5.9326, -4.452], [1.989, 3.9525, -4.452], [1.9552, 7.8787, -7.4672], [3.9351, 5.8987, -7.4671], [3.9272, 9.8595, -10.3631], [5.9157, 7.8714, -10.3634], [0.0263, 1.9722, -10.6247], [-5.9175, 7.8909, -4.483], [1.9889, 3.9527, -1.508], [-3.9274, 9.8594, -7.4447], [3.9468, 5.9175, -4.483], [-1.9718, 11.8534, 1.5098], [5.9157, 7.8709, -7.5139], [0.0086, 13.7865, -1.5078], [-5.9175, 7.8906, -1.4765], [-3.9527, 5.9327, -1.5081], [-3.9655, 9.8595, -4.4496], [-1.9718, 7.904, -4.4745], [-1.9718, 11.8531, -7.4693], [-0.0163, 9.8595, -7.4446], [-3.9407, 5.9141, 1.4765], [-1.9719, 3.9704, 1.2935], [-1.9718, 7.904, -1.4855], [0.0089, 5.9328, -1.5081], [0.022, 9.8595, -4.4495], [1.9735, 7.8906, -4.4826], [1.955, 11.8404, -7.4672], [3.927, 9.8598, -7.5143], [-0.003, 5.9141, -10.442], [1.9703, 3.9407, -10.4422], [1.9738, 7.8905, -1.4765], [3.9469, 5.9172, -13.395], [3.9169, 9.8596, -4.6667], [5.9155, 7.8616, -4.6659], [-5.8991, 7.8788, 4.4515], [-3.941, 5.914, -7.4353], [-3.9272, 9.8595, 1.4849], [-1.9719, 7.8657, 1.5096], [-1.9718, 11.8149, -1.4856], [0.0222, 9.8596, -1.5101], [0.0087, 13.7866, -4.4518], [1.9735, 11.8285, -4.4827], [-0.0165, 9.8596, -10.4337], [1.955, 7.8788, -10.4113], [1.9735, 11.8287, -1.4763], [3.9167, 9.8597, -13.2104], [-0.003, 13.8054, -10.4421], [1.9548, 11.8402, -10.4113], [-1.9731, 1.9724, -8.9384]]}}, {"defect": "Si on Pt's site", "stoichiometric": {"effective formation energy, eV": {"r²SCAN": 2.88, "PBEsol": 2.75, "RPBE": 2.63}, "log10 of its share of the sites at 400 °C": {"r²SCAN": -20.7, "PBEsol": -19.8, "RPBE": -18.8}}, "0.2 at.% more Pt": {"effective formation energy, eV": {"r²SCAN": 4.62, "PBEsol": 4.69, "RPBE": 4.2}, "log10 of its share of the sites at 400 °C": {"r²SCAN": -30.9, "PBEsol": -31.4, "RPBE": -27.7}}, "0.2 at.% more Si": {"effective formation energy, eV": {"r²SCAN": -0.02, "PBEsol": 0.0, "RPBE": -0.03}, "log10 of its share of the sites at 400 °C": {"r²SCAN": -2.8, "PBEsol": -2.7, "RPBE": -2.8}}, "r²SCAN relaxation volume": 0.4, "in r²SCAN": {"parts": [{"part": "Si on Pt's site", "neighbours": {"Si": "4 at 2.53", "Pt": "4 at 2.72, 1 at 2.94, 1 at 2.96"}, "Bader charge": 0.4, "Bader volume": 13.7}]}, "structure": {"elements, in order": "Si33Pt63", "positions": [[-1.9719, 1.9336, -8.9821], [-0.0026, 0.0183, -5.9605], [1.9531, 1.9744, -8.9371], [3.9464, 3.9438, -11.9143], [5.9157, 5.9211, -14.8972], [-3.9779, 3.9438, -5.9169], [-1.9719, 5.954, -8.982], [-1.9719, 1.9771, -2.978], [0.034, 3.9438, -5.9169], [1.9531, 5.9131, -8.9371], [3.9463, 7.9059, -11.9197], [0.0086, -0.009, -0.0111], [1.9806, 1.9638, -2.9689], [3.9379, 3.9438, -5.9602], [5.9156, 5.9127, -8.9429], [-5.9244, 5.9239, -2.969], [-3.9413, 7.8693, -5.9605], [-1.9719, 9.8541, -8.938], [-3.9389, 3.9439, -0.0003], [-1.9719, 5.9106, -2.9781], [-0.0026, 7.8694, -5.9606], [1.9632, 9.8514, -8.9282], [-0.0052, 3.9438, -0.0002], [1.9805, 5.9239, -2.9689], [3.935, 7.8786, -5.9703], [-5.8971, 5.9132, 2.9814], [-3.9525, 7.8966, -0.011], [-1.972, 9.8625, -2.9837], [-0.0026, 11.8314, -5.9551], [0.0087, 7.8966, -0.011], [1.9905, 9.862, -2.9778], [0.0059, 11.8315, -0.0009], [-1.9721, 3.9437, -7.454], [-0.0513, 2.0226, -7.449], [0.0047, 1.9688, -4.4504], [-5.9149, 7.8887, 1.4899], [1.9626, 3.9438, -7.4522], [-3.9492, 9.865, -1.4975], [3.9403, 5.9189, -10.4284], [-1.9719, 11.8314, -4.4694], [5.9157, 7.8956, -13.4041], [-0.0053, 13.8083, -7.4414], [-3.9485, 5.9188, -4.4505], [-1.9718, 3.9438, -4.4978], [-1.972, 7.8796, -7.4449], [-0.0513, 5.8651, -7.449], [-1.972, 3.9439, -1.4876], [-0.0001, 1.9719, -1.4897], [0.0047, 5.9189, -4.4505], [1.9846, 3.9438, -4.443], [1.9603, 7.8763, -7.4491], [3.9384, 5.9101, -7.4567], [3.9392, 9.8565, -10.4097], [5.9157, 7.8888, -10.4221], [0.0032, 1.9666, -10.4477], [-5.9166, 7.8865, -4.4694], [1.9757, 3.9438, -1.4813], [-3.9386, 9.8546, -7.4414], [3.945, 5.9141, -4.4695], [-1.9719, 11.8314, 1.4897], [5.9156, 7.8833, -7.4577], [0.0053, 13.7979, -1.4976], [-5.9274, 7.899, -1.4898], [-3.9439, 5.9159, -1.4897], [-3.9473, 9.8563, -4.4692], [-1.9719, 7.8865, -4.4629], [-1.9719, 11.8314, -7.4493], [-0.0052, 9.8546, -7.4415], [-3.9471, 5.921, 1.4709], [-1.972, 3.9438, 1.5228], [-1.9719, 7.892, -1.4985], [0.0, 5.9158, -1.4897], [0.0034, 9.8564, -4.4692], [1.9727, 7.8865, -4.4693], [1.968, 11.8315, -7.4405], [3.9437, 9.8594, -7.4489], [0.0032, 5.9211, -10.4476], [1.9703, 3.9438, -10.4344], [1.9834, 7.8989, -1.4898], [3.949, 5.9206, -13.4006], [3.9405, 9.8542, -4.4884], [5.9156, 7.8737, -4.4971], [-5.9043, 7.8765, 4.4694], [-3.8927, 5.8652, -7.4491], [-3.9426, 9.8611, 1.4897], [-1.9719, 7.9015, 1.4621], [-1.9719, 11.8314, -1.4894], [0.0053, 9.8651, -1.4975], [0.0034, 13.8065, -4.4692], [1.9734, 11.8314, -4.4752], [-0.0012, 9.8611, -10.4288], [1.9711, 7.8887, -10.4286], [1.9812, 11.8314, -1.493], [3.995, 9.9101, -13.4084], [-0.0013, 13.8018, -10.4288], [1.9592, 11.8314, -10.4022]]}}, {"defect": "Pt interstitial", "stoichiometric": {"effective formation energy, eV": {"r²SCAN": 2.87, "PBEsol": 2.48, "RPBE": 2.56}, "log10 of its share of the sites at 400 °C": {"r²SCAN": -18.8, "PBEsol": -15.9, "RPBE": -16.5}}, "0.2 at.% more Pt": {"effective formation energy, eV": {"r²SCAN": 2.29, "PBEsol": 1.83, "RPBE": 2.04}, "log10 of its share of the sites at 400 °C": {"r²SCAN": -15.4, "PBEsol": -12.0, "RPBE": -13.6}}, "0.2 at.% more Si": {"effective formation energy, eV": {"r²SCAN": 3.83, "PBEsol": 3.4, "RPBE": 3.45}, "log10 of its share of the sites at 400 °C": {"r²SCAN": -24.8, "PBEsol": -21.6, "RPBE": -21.8}}, "r²SCAN relaxation volume": 14.5, "in r²SCAN": {"parts": [{"part": "Pt interstitial", "neighbours": {"Si": "1 at 2.65, 2 at 2.68, 1 at 2.71, 2 at 3.18", "Pt": "8 at 2.66"}, "Bader charge": -0.4, "Bader volume": 14.6}]}, "structure": {"elements, in order": "Si32Pt65", "positions": [[-1.9002, 1.8908, -8.9391], [0.0021, 0.0028, -5.7633], [1.8996, 1.8982, -8.939], [3.9455, 3.9454, -11.9201], [5.9963, 5.9952, -14.8983], [-3.9442, 3.9439, -5.9593], [-1.9553, 5.8804, -8.939], [-2.0176, 2.0206, -2.98], [-0.0001, 4.0042, -5.918], [1.9544, 5.8799, -8.9391], [3.8772, 7.8875, -11.8725], [0.0022, 0.0029, -0.1969], [2.0195, 2.0199, -2.98], [3.9455, 3.9454, -5.958], [5.8691, 5.8694, -8.9391], [-5.9977, 5.9883, -2.9799], [-3.8826, 7.8875, -6.0016], [-1.9551, 9.8956, -8.939], [-3.9442, 3.9438, -0.0004], [-2.0073, 5.9321, -2.9798], [-0.0007, 7.8865, -5.9594], [1.9543, 9.896, -8.9391], [-0.0001, 4.0042, -0.0417], [2.0079, 5.9323, -2.9799], [3.8772, 7.8875, -6.0057], [-5.8673, 5.8701, 2.9793], [-3.8827, 7.8874, 0.0419], [-2.0078, 9.8418, -2.9798], [0.0, 11.764, -5.9127], [-0.0008, 7.8865, -0.0002], [2.0084, 9.8417, -2.9798], [-0.0002, 11.7639, -0.0469], [-1.9659, 3.9216, -7.4516], [0.0022, 2.0006, -7.2049], [0.0009, 2.0063, -4.3796], [-5.8815, 7.8888, 1.5803], [1.9667, 3.9237, -7.4497], [-3.9634, 9.8542, -1.4901], [3.9203, 5.8988, -10.4241], [-1.9887, 11.8078, -4.4646], [5.8842, 7.891, -13.14], [0.0026, 13.7713, -7.1778], [-3.9665, 5.9221, -4.4671], [-1.9892, 3.9678, -4.4659], [-1.9552, 7.8874, -7.4709], [-0.0007, 5.91, -7.4483], [-1.9892, 3.9678, -1.4939], [0.0009, 2.0064, -1.5802], [-0.0001, 5.9319, -4.4481], [1.9895, 3.9684, -4.4655], [1.953, 7.8874, -7.4723], [3.9203, 5.8988, -7.4542], [3.9195, 9.8767, -10.4236], [5.8826, 7.8887, -10.3334], [0.0023, 2.0006, -10.6735], [-5.8868, 7.8906, -4.7175], [1.9895, 3.9684, -1.4943], [-3.9192, 9.8771, -7.4537], [3.9668, 5.9235, -4.4669], [-1.9641, 11.8542, 1.4923], [5.8825, 7.8888, -7.5449], [0.0009, 13.7703, -1.5864], [-5.8868, 7.8907, -1.2426], [-3.9665, 5.9221, -1.4927], [-3.9635, 9.8541, -4.4695], [-1.9774, 7.8865, -4.4706], [-1.9641, 11.854, -7.4518], [-0.0007, 9.864, -7.4482], [-3.92, 5.8985, 1.4936], [-1.9659, 3.9215, 1.4919], [-1.9775, 7.8865, -1.4891], [-0.0001, 5.9319, -1.5116], [-0.0001, 9.8401, -4.4464], [1.9767, 7.8865, -4.4706], [1.9651, 11.8517, -7.45], [3.9196, 9.8767, -7.4546], [-0.0008, 5.9099, -10.4298], [1.9667, 3.9237, -10.4285], [1.9766, 7.8865, -1.489], [3.9669, 5.9234, -13.4115], [3.9638, 9.8529, -4.4691], [5.8843, 7.8908, -4.7385], [-5.8814, 7.8889, 4.3782], [-3.92, 5.8985, -7.4533], [-3.9192, 9.8771, 1.4939], [-1.9553, 7.8874, 1.5113], [-1.9887, 11.8078, -1.4951], [-0.0001, 9.8401, -1.5131], [0.0009, 13.7704, -4.3736], [1.989, 11.8072, -4.4643], [-0.0008, 9.864, -10.4297], [1.9529, 7.8874, -10.4059], [1.9889, 11.8072, -1.4954], [3.9637, 9.8531, -13.4088], [0.0027, 13.7715, -10.7009], [1.9651, 11.8517, -10.4281], [-0.0178, -0.0231, 2.9792]]}}, {"defect": "Si interstitial", "stoichiometric": {"effective formation energy, eV": {"r²SCAN": 3.11, "PBEsol": 2.73, "RPBE": 2.77}, "log10 of its share of the sites at 400 °C": {"r²SCAN": -21.3, "PBEsol": -18.4, "RPBE": -18.7}}, "0.2 at.% more Pt": {"effective formation energy, eV": {"r²SCAN": 4.28, "PBEsol": 4.02, "RPBE": 3.81}, "log10 of its share of the sites at 400 °C": {"r²SCAN": -28.1, "PBEsol": -26.2, "RPBE": -24.6}}, "0.2 at.% more Si": {"effective formation energy, eV": {"r²SCAN": 1.18, "PBEsol": 0.89, "RPBE": 1.0}, "log10 of its share of the sites at 400 °C": {"r²SCAN": -9.3, "PBEsol": -7.0, "RPBE": -8.0}}, "r²SCAN relaxation volume": 11.9, "in r²SCAN": {"parts": [{"part": "Si interstitial", "neighbours": {"Pt": "8 at 2.49", "Si": "4 at 2.88, 2 at 3.10"}, "Bader charge": 1.44, "Bader volume": 7.6}]}, "structure": {"elements, in order": "Si33Pt64", "positions": [[-2.0329, 2.0331, -8.9389], [0.0, 0.0, -5.8347], [2.0331, 2.0331, -8.9387], [3.9438, 3.9439, -11.9183], [5.8548, 5.8543, -14.8981], [-3.9438, 3.9437, -5.9592], [-1.9524, 5.8952, -8.9388], [-1.992, 1.992, -2.9797], [0.0, 3.9821, -5.9158], [1.9524, 5.8953, -8.9388], [3.9056, 7.8876, -11.8752], [0.0001, 0.0001, -0.1247], [1.9921, 1.9922, -2.9796], [3.9439, 3.9439, -5.9592], [5.8956, 5.8958, -8.9389], [-5.8546, 5.8546, -2.9797], [-3.9055, 7.8877, -6.0026], [-1.9523, 9.8801, -8.9388], [-3.9438, 3.9438, 0.0], [-1.9925, 5.9352, -2.9796], [0.0, 7.8875, -5.9592], [1.9524, 9.88, -8.9389], [0.0, 3.9821, -0.0433], [1.9925, 5.9353, -2.9796], [3.9057, 7.8876, -6.0026], [-5.8955, 5.8955, 2.9795], [-3.9054, 7.8877, 0.0434], [-1.9924, 9.84, -2.9796], [0.0001, 11.793, -5.9158], [0.0, 7.8876, 0.0], [1.9924, 9.8399, -2.9797], [0.0001, 11.7931, -0.0435], [0.0003, 0.0, 2.9795], [-1.9581, 3.9394, -7.4216], [0.0001, 1.9644, -7.406], [0.0, 1.9932, -4.4385], [-5.8943, 7.8877, 1.5208], [1.9582, 3.9396, -7.4216], [-3.9481, 9.8458, -1.4624], [3.9274, 5.9032, -10.4145], [-1.9845, 11.815, -4.4551], [5.9235, 7.8877, -13.3657], [0.0001, 13.811, -7.4061], [-3.9482, 5.9296, -4.4969], [-1.9846, 3.9602, -4.4552], [-1.9581, 7.8876, -7.468], [0.0, 5.9147, -7.4409], [-1.9845, 3.9602, -1.5039], [0.0001, 1.9933, -1.5209], [0.0, 5.9295, -4.4504], [1.9846, 3.9603, -4.4552], [1.9581, 7.8876, -7.468], [3.9275, 5.9032, -7.4632], [3.9274, 9.8721, -10.4144], [5.8945, 7.8876, -10.3978], [0.0, 1.9644, -10.4716], [-5.9234, 7.8876, -4.5125], [1.9846, 3.9603, -1.5039], [-3.9273, 9.8723, -7.4631], [3.9483, 5.9295, -4.4967], [-1.958, 11.8358, 1.4623], [5.8946, 7.8877, -7.48], [0.0001, 13.7821, -1.521], [-5.9232, 7.8877, -1.4466], [-3.9482, 5.9295, -1.4624], [-3.9482, 9.8457, -4.4968], [-1.9729, 7.8876, -4.4775], [-1.9579, 11.8358, -7.4213], [0.0001, 9.8604, -7.4409], [-3.9273, 5.9031, 1.5039], [-1.9581, 3.9395, 1.4624], [-1.9729, 7.8876, -1.4817], [0.0, 5.9295, -1.5088], [0.0, 9.8456, -4.4504], [1.9729, 7.8876, -4.4776], [1.9581, 11.8357, -7.4217], [3.9275, 9.8721, -7.4632], [-0.0001, 5.9148, -10.4368], [1.958, 3.9396, -10.4559], [1.9728, 7.8876, -1.4818], [3.9483, 5.9296, -13.3809], [3.9483, 9.8456, -4.4968], [5.9234, 7.8875, -4.5123], [-5.8942, 7.8877, 4.4382], [-3.9274, 5.903, -7.4632], [-3.9274, 9.8722, 1.5041], [-1.9581, 7.8877, 1.5088], [-1.9845, 11.8151, -1.504], [0.0, 9.8457, -1.5088], [0.0001, 13.782, -4.4385], [1.9846, 11.815, -4.4553], [0.0, 9.8605, -10.4368], [1.9581, 7.8876, -10.4097], [1.9846, 11.815, -1.5041], [3.9482, 9.8456, -13.3808], [0.0001, 13.8108, -10.4719], [1.9581, 11.8358, -10.4561]]}}], "run_times": ["r²SCAN relaxation of the crystal, and its stresses in each functional, in our DFT code (3 atoms): 110 s on 16 vCPUs (AMD EPYC).", "r²SCAN relaxation in our DFT code (96 atoms): 26 s on 16 vCPUs (AMD EPYC).", "r²SCAN single point, with a search for lower electronic states, in our DFT code (96 atoms): 532 s on 16 vCPUs (AMD EPYC).", "PBEsol single point, with a search for lower electronic states, in our DFT code (96 atoms): 194 s on 16 vCPUs (AMD EPYC).", "RPBE single point, with a search for lower electronic states, in our DFT code (96 atoms): 178 s on 16 vCPUs (AMD EPYC).", "r²SCAN vibrations in our DFT code, 8 runs (95 to 97 atoms): 18 to 276 s each on one H200.", "search for forms on a learned potential, 6 runs (95 to 97 atoms): 32 to 162 s each on 16 vCPUs (AMD EPYC, Intel Xeon).", "r²SCAN single points on proposed structures in our DFT code, 6 runs (95 to 97 atoms): 84 to 235 s each on 16 vCPUs (AMD EPYC, Intel Xeon).", "r²SCAN relaxation in our DFT code, 6 runs (95 to 97 atoms): 10 to 20 s each on one H200.", "r²SCAN single point, with a search for lower electronic states, in our DFT code, 6 runs (95 to 97 atoms): 22 to 30 s each on one H200.", "PBEsol single point, with a search for lower electronic states, in our DFT code, 6 runs (95 to 97 atoms): 13 to 23 s each on one H200.", "RPBE single point, with a search for lower electronic states, in our DFT code, 6 runs (95 to 97 atoms): 12 to 29 s each on one H200."]}